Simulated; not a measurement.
{"material": "P4₂/mnm SnO₂(110) on Fm-3m RbCl(100)", "family": "junctions of semiconductors and insulators", "design": {"substrate": "RbCl", "film": "SnO2", "fit": 1}, "method": "One abrupt interface between two stoichiometric slabs in vacuum, at 0 K, with the film strained to the substrate. Each crystal was relaxed beforehand in r²SCAN+rVV10 in VASP. The learned potential PET-MAD ranked its faces and endings, and with D3 chose the arrangement, and but for a ferromagnet set the film's thinning and inner displacements and each slab's far face, which DFT holds as they are. r²SCAN+rVV10 in our DFT code (PAW, 480 eV, dipole correction) relaxed up to 6 Å on each side of the interface, and the same atoms of each slab alone, for up to three pairs of endings. The values are those of the pair with the highest work of separation less what its two cuts cost in the potential. Band edges are those of the unstrained bulk crystals in HSE06, plus any spin–orbit shift from r²SCAN in VASP, lined up by the atoms' potentials in each slab's middle, and followed to the interface along any field there.", "check_against_measurements": {"summary": "The valence offsets were compared with published measurements on 103 pairs, whatever face was measured, and the conduction offsets on 40, many of them derived from measured gaps. They were 0.91 and 0.93 eV off (root mean square). Half of the valence offsets were within 0.38 eV, but 19 missed by over 1 eV, and the worst by 3.9 eV. Sorted afterwards, those with a face that is said to be made neutral by a partly filled plane, or with a warning of a field, did no better than predicting no change, and those with a gap of over 6 eV were about 1.2 eV off. The work and the dipole are unchecked. About a fifth of the library was added after this comparison: most of its magnets, ordered alloys and semimetals, every crystal of over 24 atoms, and those with Pr, Nd or a noble gas.", "properties": {"valence offset": {"bar": "missed, with a mean error in a change of 0.92 eV, against a bar of 0.35 and 1.76 for predicting no change", "least_change_taken_as_resolved": "0.95 eV"}, "conduction offset": {"bar": "missed, with a mean error in a change of 0.70 eV, against a bar of 0.35 and 1.42 for predicting no change", "least_change_taken_as_resolved": "0.95 eV"}}}, "known_limit": "Our DFT code often warns that a k-mesh, which is shifted off Γ, lacks the crystal's symmetry. For 107 bulk crystals with that warning, the HSE06 gaps were within 0.1 eV of VASP's. Its effect on the slabs is untested.", "warnings": ["Nothing tests whether the two crystals would react, or whether this interface could be grown. Other faces, endings or oxygen contents can give very different values."], "caution": "Some of these results are doubtful; see the notes after them.", "substrate": {"formula": "RbCl", "space_group": "Fm-3m", "lattice_lengths_A": [6.553, 6.553, 6.553], "face": "(100)", "cells_in_the_ending": 1, "outer_planes_before_relaxing": "RbCl, RbCl at 3.3 Å", "hse06_gap_eV": 6.29, "spin_orbit_coupling_included": true, "bare_ionisation_energy_eV": 6.95, "bare_electron_affinity_eV": 0.66}, "film": {"formula": "SnO2", "space_group": "P4_2/mnm", "lattice_lengths_A": [4.752, 4.752, 3.205], "face": "(110)", "cells_in_the_ending": 1, "outer_planes_before_relaxing": "O, Sn₂O₂ at 1.3 Å, O at 2.6 Å", "hse06_gap_eV": 2.85, "spin_orbit_coupling_included": true, "bare_ionisation_energy_eV": 9.06, "bare_electron_affinity_eV": 6.2}, "fit": "2 cells of SnO₂(110) on 2 of RbCl(100), with [1-10] along [001], in 42.9 Å² and 96 atoms; the film is strained by +2.2% and −2.5% in the plane and −0.5% along its normal", "values": {"valence_offset_eV": 0.28, "conduction_offset_eV": -3.16, "work_of_separation_J_per_m2": 0.56, "shortest_distance_across_A": 2.55, "interface_dipole_eV": 2.39, "alignment": "straddling (type I), with the lower conduction edge in SnO₂ and the higher valence edge in SnO₂"}, "standard_errors": {}, "definitions": {"valence_offset_eV": "The film's valence edge less the substrate's.", "conduction_offset_eV": "The film's conduction edge less the substrate's.", "work_of_separation_J_per_m2": "The energy to part the interface into two relaxed slabs, with the film still strained.", "shortest_distance_across_A": "The shortest distance between an atom of the substrate and one of the film.", "interface_dipole_eV": "How far joining raises the film's levels against the substrate's, from where a common vacuum level puts them."}, "search": ["the learned potential PET-MAD, with D3's dispersion, relaxed 32 placings, and has a work of separation of 0.50 J/m² for this one", "RbCl ends, before relaxing and in one cell of its face, in RbCl, RbCl at 3.3 Å", "SnO₂ ends, before relaxing and in one cell of its face, in O, Sn₂O₂ at 1.3 Å, O at 2.6 Å"], "other_endings": [], "bonding": "shortest distance across 2.55 Å (Sn–Cl, the film's atom first); contacts within 1.17 times their covalent radii and 0.7 Å of both atoms' shortest: Sn–Cl 2.3 per nm² at 2.55 Å, O–Rb 7.0 per nm² at 2.69–3.30 Å", "structure": {"cell_A": [[4.634, 4.634, 0.0], [-4.634, 4.634, 0.0], [0.0, 0.0, 51.2]], "symbols": "Rb Cl Rb Cl Rb Cl Rb Cl Rb Cl Rb Cl Rb Cl Rb Cl Rb Cl Rb Cl Rb Cl Rb Cl O Sn Sn O O O O Sn Sn O O O O Sn Sn O O O O Sn Sn O O O O Sn Sn O O O O Sn Sn O O O O Sn Sn O O O O Sn Sn O O O O Sn Sn O O O O Sn Sn O O O O Sn Sn O O O O Sn Sn O O O", "substrate_atoms": 24, "positions_from_the_learned_potential_A": [[2.31, 2.32, 6.52], [4.63, 4.64, 6.51], [-4.63, 4.64, 9.77], [2.32, 2.32, 9.76], [2.32, 2.32, 13.06], [0.0, 0.0, 13.06], [0.0, 0.0, 16.33], [2.32, 2.32, 16.33], [-2.24, 6.99, 19.63], [0.04, 0.07, 19.61], [0.03, 0.31, 23.04], [-1.5, 7.09, 24.09], [-2.32, 2.32, 6.52], [-0.0, 4.64, 6.51], [0.01, 4.64, 9.77], [-2.31, 2.32, 9.76], [2.32, 6.95, 13.06], [0.0, 4.63, 13.06], [0.0, 4.63, 16.33], [2.32, 6.95, 16.33], [2.23, 6.89, 19.55], [-0.07, 4.53, 19.63], [-0.32, 4.26, 23.22], [1.93, 6.68, 22.58], [-0.96, 7.04, 44.69], [-3.28, 4.73, 43.25], [0.2, 5.89, 43.55], [1.66, 7.35, 43.52], [-1.26, 4.42, 43.52], [-0.96, 7.05, 42.09], [-3.27, 4.73, 41.27], [-0.96, 7.05, 40.06], [-2.12, 3.57, 39.96], [-0.7, 4.99, 40.0], [1.1, 6.79, 40.0], [-3.27, 4.73, 38.72], [-0.96, 7.05, 37.97], [-3.27, 4.73, 36.68], [0.2, 5.89, 36.68], [1.63, 7.31, 36.68], [-1.22, 4.47, 36.68], [-0.96, 7.05, 35.38], [-3.27, 4.73, 34.63], [-0.96, 7.05, 33.34], [-2.11, 3.57, 33.34], [-0.69, 4.99, 33.34], [1.09, 6.79, 33.33], [-3.27, 4.73, 32.04], [-0.96, 7.05, 31.29], [-3.27, 4.73, 29.97], [0.19, 5.9, 30.04], [1.62, 7.32, 30.03], [-1.21, 4.47, 29.99], [-0.93, 7.05, 28.67], [-3.28, 4.69, 27.94], [-0.98, 7.04, 26.61], [-2.11, 3.54, 26.52], [-0.64, 4.99, 26.51], [1.07, 6.73, 26.45], [-3.26, 4.74, 25.36], [1.35, 4.72, 44.69], [-0.96, 2.41, 43.25], [2.52, 3.57, 43.55], [3.98, 5.03, 43.52], [1.05, 2.11, 43.52], [1.36, 4.73, 42.09], [-0.96, 2.41, 41.27], [1.36, 4.73, 40.06], [0.2, 1.25, 39.96], [1.62, 2.67, 40.0], [3.42, 4.47, 40.0], [-0.96, 2.41, 38.72], [1.36, 4.73, 37.97], [-0.96, 2.42, 36.68], [2.52, 3.57, 36.68], [3.94, 4.99, 36.68], [1.09, 2.15, 36.68], [1.36, 4.73, 35.38], [-0.96, 2.41, 34.63], [1.36, 4.73, 33.34], [0.2, 1.26, 33.34], [1.63, 2.68, 33.34], [3.41, 4.47, 33.33], [-0.96, 2.41, 32.04], [1.36, 4.73, 31.29], [-0.96, 2.41, 29.98], [2.53, 3.56, 30.03], [3.94, 4.99, 30.0], [1.1, 2.16, 29.98], [1.38, 4.77, 28.78], [-1.02, 2.37, 27.94], [1.37, 4.74, 26.83], [0.22, 1.25, 26.59], [1.62, 2.73, 26.75], [3.36, 4.47, 26.49], [-0.84, 2.45, 25.33]], "relaxed_positions_A": [[2.31, 2.32, 6.52], [4.63, 4.64, 6.51], [-4.63, 4.64, 9.77], [2.32, 2.32, 9.76], [2.32, 2.32, 13.06], [0.0, 0.0, 13.06], [0.0, 0.0, 16.33], [2.32, 2.32, 16.33], [-2.23, 6.98, 19.61], [0.05, 0.06, 19.62], [0.07, 0.29, 23.01], [-1.48, 7.08, 24.11], [-2.32, 2.32, 6.52], [-0.0, 4.64, 6.51], [0.01, 4.64, 9.77], [-2.31, 2.32, 9.76], [2.32, 6.95, 13.06], [0.0, 4.63, 13.06], [0.0, 4.63, 16.33], [2.32, 6.95, 16.33], [2.23, 6.87, 19.55], [-0.07, 4.5, 19.67], [-0.31, 4.24, 23.19], [1.93, 6.65, 22.59], [-0.97, 7.05, 44.68], [-3.28, 4.74, 43.24], [0.19, 5.89, 43.54], [1.65, 7.35, 43.51], [-1.27, 4.43, 43.52], [-0.96, 7.05, 42.09], [-3.28, 4.74, 41.26], [-0.96, 7.05, 40.05], [-2.12, 3.58, 39.95], [-0.71, 5.0, 40.0], [1.1, 6.8, 40.0], [-3.28, 4.74, 38.72], [-0.96, 7.05, 37.97], [-3.28, 4.74, 36.67], [0.2, 5.9, 36.67], [1.62, 7.32, 36.67], [-1.23, 4.48, 36.67], [-0.96, 7.05, 35.37], [-3.28, 4.74, 34.63], [-0.96, 7.06, 33.33], [-2.12, 3.58, 33.33], [-0.7, 5.0, 33.33], [1.09, 6.8, 33.33], [-3.28, 4.74, 32.03], [-0.96, 7.05, 31.28], [-3.27, 4.74, 29.96], [0.19, 5.91, 30.03], [1.62, 7.32, 30.03], [-1.22, 4.48, 29.99], [-0.93, 7.06, 28.66], [-3.28, 4.7, 27.94], [-0.98, 7.05, 26.61], [-2.11, 3.55, 26.51], [-0.65, 5.0, 26.52], [1.08, 6.74, 26.47], [-3.27, 4.74, 25.36], [1.35, 4.73, 44.68], [-0.97, 2.42, 43.24], [2.51, 3.58, 43.54], [3.97, 5.04, 43.51], [1.05, 2.11, 43.52], [1.35, 4.74, 42.09], [-0.96, 2.42, 41.26], [1.35, 4.74, 40.05], [0.2, 1.26, 39.95], [1.61, 2.68, 40.0], [3.41, 4.48, 40.0], [-0.96, 2.42, 38.72], [1.35, 4.74, 37.97], [-0.96, 2.42, 36.67], [2.51, 3.58, 36.67], [3.94, 5.0, 36.67], [1.09, 2.16, 36.67], [1.35, 4.74, 35.37], [-0.96, 2.42, 34.63], [1.36, 4.74, 33.33], [0.2, 1.26, 33.33], [1.62, 2.68, 33.33], [3.41, 4.48, 33.33], [-0.96, 2.42, 32.03], [1.35, 4.74, 31.28], [-0.97, 2.42, 29.97], [2.53, 3.57, 30.02], [3.94, 5.0, 30.0], [1.1, 2.16, 29.97], [1.37, 4.78, 28.77], [-1.02, 2.38, 27.94], [1.36, 4.75, 26.82], [0.21, 1.26, 26.58], [1.62, 2.73, 26.76], [3.36, 4.48, 26.51], [-0.83, 2.47, 25.33]], "largest_force_eV_per_A": 0.074}, "notes_on_the_results": {"warnings": ["The interface has rearranged, moving an atom of Cl in RbCl by 1.5 Å. The work includes that, and another search could end elsewhere."]}, "run_times": ["structure search with the learned potential PET-MAD and D3 (96 atoms): 286 s on 16 vCPUs (AMD EPYC).", "r²SCAN+rVV10 potentials and edges of a bulk crystal in our DFT code, 2 runs (2 to 6 atoms): 4 to 6 s each on 16 vCPUs (AMD EPYC, Intel Xeon).", "HSE06 band edges of a bulk crystal in our DFT code, 2 runs (2 to 6 atoms): 5 s each on 16 vCPUs (AMD EPYC).", "r²SCAN+rVV10 relaxation of a slab in our DFT code, 3 runs (24 to 96 atoms): 64 to 244 s each on 16 vCPUs (AMD EPYC, Intel Xeon).", "r²SCAN+rVV10 single point of a slab in our DFT code, 3 runs (24 to 96 atoms): 12 to 109 s each on 16 vCPUs (AMD EPYC, Intel Xeon)."]}